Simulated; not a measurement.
{"series": "Thermal ALD on Ni(111) with H2O", "what_changes": "the metal's precursor", "about": "These values are gathered from the members' own records, and the series may have further members that aren't given here. A pair of members is compared in the methods that have both. The methods disagree on it if two put it in opposite orders, each by more than any stated margin, and it's otherwise too close to tell if one is within that margin. Signs are counted likewise. A percentage is null where the mean size is within the margin. Agreement between methods doesn't show that they're right.", "quantities": [{"quantity": "the lowest temperature at which the film grows, limited or not, in K", "methods_and_checks": ["Our own mean-field simulations of thermal ALD on one face of the film, every 25 °C from 50 to 650 °C, with rate constants from plane-wave DFT: rev-vdW-DF2's structures and vibrations, and each functional's single points. Doses are 10 Pa of the precursor for 2 s and 100 Pa of each co-reactant for 10 s. optB88-vdW is close kin to rev-vdW-DF2, and RPBE has no dispersion, which can give a molecule a false barrier to landing. The model has only the film's own surface and buries free carbon only where a quantity says so, so it can miss the decomposition that ends a real window. It assumes that by-products never return, so that an uphill cycle can run, that a dose of Si or B limits itself, and that just one layer of a compound film can react in a cycle, and mixes freely. It also assumes that H and a co-reactant's own species don't crowd the precursor's, though in DFT's layers they do. Many windows rest on that, so a note gives rev-vdW-DF2's value with shared crowding where it differs. Each cycle has its own list of steps, whose choice can change a carbon-bearing precursor's growth hundreds of times, and decide whether there is any. A full layer can jam, since a step's products need their whole size in it, which can give a false lack of growth. Growth can be very sensitive to those sizes: making one residue 7% smaller cut one cycle's a hundredfold, and giving fragments that differ only in H their own sizes, in place of one, moved some onsets by over 200 K, in several functionals alike. Growth counts as the film's where it's near its composition, the precursor doesn't go on depositing with its residues, and no one foreign solid stays favoured, with over one atom a nm² of its foreign elements on the face, through all the doses (in unlimited growth, the precursor's) of the last cycle, or of most of the last ones where they swing. One usually is after some dose, so a real film may be impure. Growth doesn't count as self-limited where a longer dose of the precursor, or of a co-reactant with Al or Zn, was found to raise the deposit steeply, to several layers. All four functionals put every checked deposition from a halide, a carbonyl or RuO4 too far uphill, by about half of its enthalpy's mean size, so a lack of growth, or etching, may be false even where they agree. This model missed our pass mark against published processes (70% of each outcome right, and temperatures within 50 K, better than guessing their median and 75% in order). So did an earlier version, whose cases guided its changes. It ran at its own doses, on flat faces, and is fitted to no case, but wasn't built blind to any. Growth counted, self-limited or not, at any temperature that the paper tried, unless one foreign solid stayed favoured. The figures are rev-vdW-DF2's. Its new cases are too few for a pass. Of 6 processes that grew the metal, it grew it in 3, but all of those are just old cases with one more dose. In 6 that grew an oxide or a nitride, it grew no metal, but nothing else either. For 7 precursors, its temperatures of decomposition were a mean 219 K from the published ones (42% of the absolute temperature; +162 K with its sign), or 120 K (23%; +40 K) if their carbon can become graphite, against 85 K for guessing their median. Many of the published ones are only upper bounds, and one is disputed. On the old cases, which are no test of the changes, it grew the metal in 19 of the 24 that did (RPBE in 4, and rev-vdW-DF2 in 2 if every adsorbate crowds every other), and wrongly in 3 of the 11 that didn't. It was off by 78 K (16%; +58 K) in 18 lowest reported temperatures of growth, against 47 K for guessing, and by 267 K (50%; +255 K) in 8 of decomposition, or 126 K (24%; +37 K) with graphite, against 86 K. Temperatures outside 50 to 650 °C count as those ends, and without graphite 9 of the 15 precursors didn't decompose below 650 °C. Most of the processes that grew the metal burn the ligands of Ru, Rh or Ir, and none confirms the model's growth from a chloride, or of a silicide or an aluminide. The model also missed our pass mark on published processes for Co, Cu, Ni, Pt, W and four nitrides, with no silicide or aluminide among them. They were listed beforehand, but the model was then changed after runs on closely related cycles, and a few weren't calculated. In rev-vdW-DF2 it grew the metal in 13 of 15 that did (7 if every adsorbate crowds every other, and 4 in RPBE), though two of those were only a Cu precursor's own decomposition. The count stayed at 13 until more of nitrogen's steps were added, which made it 14, but that came after these results had been seen, so the gain is no test. It grew the metal in just 2 of 12 more that had been set aside as poorer tests. It grew a conducting nitride in 2 of 10 that did, and only from 450 °C. Of 28 that gave an oxide, another nitride or nothing, it wrongly grew the conductor in 11 (4 with that crowding), and nothing in 14. With O₂ or O₃ as the only co-reactant, all 12 processes of Co, Cu, Ni and W really gave oxides, but it gave the metal in 7. It was off by a mean 122 K (23% of the absolute temperature; +89 K with its sign) in 11 lowest reported temperatures of growth, most of all on the nitrides, against 79 K for guessing their median. In 11 temperatures of decomposition, many only bounds and none on Cu or Ni, it was off by 264 K (51%; +264 K), or 135 K (26%; +84 K) with graphite, against 66 K. Those figures count as 650 °C the 2 that didn't grow below that, and the 7 that didn't decompose (1 with graphite)."], "members": [{"member": "Ni(CH2CHCH2)2", "note": "None up to 923 K in optB88-vdW. With shared crowding, none. The cycles already deposit from 473 K in rev-vdW-DF2 (solid C), 473 K in r²SCAN+rVV10 (solid C) and 448 K in optB88-vdW (solid C), and only the favouring of that solid keeps this from counting. How much of it would form wasn't calculated. At 250 °C rev-vdW-DF2 favours solid C after Ni(CH2CHCH2)2, by 1.19 eV an atom. The model keeps such atoms on top, for another dose to remove, so a real film may be less pure, or that solid. With no Hubbard U, rev-vdW-DF2 forms NiO from its elements with a static energy of -1.50 eV, 40% less in size than r²SCAN+rVV10's -2.51, so it may miss an oxide. The precursor's carbon has no sink in the model's main runs, so any that stays shuts the face, and limits the growth by assumption. A lack of deposition by the precursor alone, or a window's upper end, is therefore no sign that it's stable. In the other limit, if its carbon can also become graphite with no barrier, which may be too easy, the precursor alone first goes on depositing at 150 °C in rev-vdW-DF2. Only bare C atoms and chains become graphite, so any other fragments can jam the face, and delay that by over 100 K.", "rev-vdW-DF2": 523.0, "r²SCAN+rVV10": 523.0, "RPBE": 848.0}, {"member": "Ni(CH2CHCH2)Cp", "note": "None up to 923 K in RPBE. With shared crowding, 873 K. The cycles already deposit from 523 K in rev-vdW-DF2 (solid C), 548 K in r²SCAN+rVV10 (solid NiO) and 523 K in optB88-vdW (solid C), and only the favouring of that solid keeps this from counting. How much of it would form wasn't calculated. At 350 °C rev-vdW-DF2 favours solid C after Ni(CH2CHCH2)Cp, by 0.99 eV an atom. The model keeps such atoms on top, for another dose to remove, so a real film may be less pure, or that solid. With no Hubbard U, rev-vdW-DF2 forms NiO from its elements with a static energy of -1.50 eV, 40% less in size than r²SCAN+rVV10's -2.51, so it may miss an oxide. The precursor's carbon has no sink in the model's main runs, so any that stays shuts the face, and limits the growth by assumption. A lack of deposition by the precursor alone, or a window's upper end, is therefore no sign that it's stable. In the other limit, if its carbon can also become graphite with no barrier, which may be too easy, the precursor alone first goes on depositing at 300 °C in rev-vdW-DF2. Only bare C atoms and chains become graphite, so any other fragments can jam the face, and delay that by over 100 K.", "rev-vdW-DF2": 573.0, "r²SCAN+rVV10": 623.0, "optB88-vdW": 573.0}, {"member": "Ni(CO)4", "note": "Perhaps lower in RPBE. The cycles already deposit from 348 K in r²SCAN+rVV10 (solid NiO), and only the favouring of that solid keeps this from counting. How much of it would form wasn't calculated. With no Hubbard U, rev-vdW-DF2 forms NiO from its elements with a static energy of -1.50 eV, 40% less in size than r²SCAN+rVV10's -2.51, so it may miss an oxide. The precursor's carbon has no sink in the model's main runs, so any that stays shuts the face, and limits the growth by assumption. A lack of deposition by the precursor alone, or a window's upper end, is therefore no sign that it's stable. In the other limit, if its carbon can also become graphite with no barrier, which may be too easy, the precursor alone first goes on depositing at 75 °C in rev-vdW-DF2. Only bare C atoms and chains become graphite, so any other fragments can jam the face, and delay that by over 100 K.", "rev-vdW-DF2": 348.0, "r²SCAN+rVV10": 423.0, "optB88-vdW": 348.0, "RPBE": 323.0}, {"member": "Ni(EtCp)2", "note": "None up to 923 K in RPBE. With shared crowding, none. The cycles already deposit from 598 K in rev-vdW-DF2 (solid C), 573 K in r²SCAN+rVV10 (solid C) and 598 K in optB88-vdW (solid C), and only the favouring of that solid keeps this from counting. How much of it would form wasn't calculated. At 375 °C rev-vdW-DF2 favours solid C after Ni(EtCp)2, by 0.91 eV an atom. The model keeps such atoms on top, for another dose to remove, so a real film may be less pure, or that solid. With no Hubbard U, rev-vdW-DF2 forms NiO from its elements with a static energy of -1.50 eV, 40% less in size than r²SCAN+rVV10's -2.51, so it may miss an oxide. The precursor's carbon has no sink in the model's main runs, so any that stays shuts the face, and limits the growth by assumption. A lack of deposition by the precursor alone, or a window's upper end, is therefore no sign that it's stable. In the other limit, if its carbon can also become graphite with no barrier, which may be too easy, the precursor alone first goes on depositing at 350 °C in rev-vdW-DF2. Only bare C atoms and chains become graphite, so any other fragments can jam the face, and delay that by over 100 K. At 300 °C in rev-vdW-DF2; 250 to 275 °C in r²SCAN+rVV10 the cycles don't settle, but swing, and their mean is given. Such swings need the model's uniform layer, and may not be real.", "rev-vdW-DF2": 623.0, "r²SCAN+rVV10": 648.0, "optB88-vdW": 623.0}, {"member": "Ni(Me-amd)2", "note": "None up to 923 K in RPBE. With shared crowding, none. The cycles already deposit from 548 K in rev-vdW-DF2 (solid C), 573 K in r²SCAN+rVV10 (solid C) and 548 K in optB88-vdW (solid C), and only the favouring of that solid keeps this from counting. How much of it would form wasn't calculated. At 375 °C rev-vdW-DF2 favours solid C after Ni(Me-amd)2, by 0.98 eV an atom; and NiO after H2O, by 0.08 eV an atom. The model keeps such atoms on top, for another dose to remove, so a real film may be less pure, or that solid. With no Hubbard U, rev-vdW-DF2 forms NiO from its elements with a static energy of -1.50 eV, 40% less in size than r²SCAN+rVV10's -2.51, so it may miss an oxide. The precursor's carbon has no sink in the model's main runs, so any that stays shuts the face, and limits the growth by assumption. A lack of deposition by the precursor alone, or a window's upper end, is therefore no sign that it's stable. In the other limit, if its carbon can also become graphite with no barrier, which may be too easy, the precursor alone first goes on depositing at 300 °C in rev-vdW-DF2. Only bare C atoms and chains become graphite, so any other fragments can jam the face, and delay that by over 100 K.", "rev-vdW-DF2": 623.0, "r²SCAN+rVV10": 648.0, "optB88-vdW": 623.0}, {"member": "Ni(acac)2", "note": "None up to 923 K in RPBE. With shared crowding, none. The cycles already deposit from 473 K in rev-vdW-DF2 (solid C), 473 K in r²SCAN+rVV10 (solid C) and 473 K in optB88-vdW (solid C), and only the favouring of that solid keeps this from counting. How much of it would form wasn't calculated. At 325 °C rev-vdW-DF2 favours solid C after Ni(acac)2, by 0.95 eV an atom. The model keeps such atoms on top, for another dose to remove, so a real film may be less pure, or that solid. With no Hubbard U, rev-vdW-DF2 forms NiO from its elements with a static energy of -1.50 eV, 40% less in size than r²SCAN+rVV10's -2.51, so it may miss an oxide. The precursor's carbon has no sink in the model's main runs, so any that stays shuts the face, and limits the growth by assumption. A lack of deposition by the precursor alone, or a window's upper end, is therefore no sign that it's stable. In the other limit, if its carbon can also become graphite with no barrier, which may be too easy, the precursor alone first goes on depositing at 225 °C in rev-vdW-DF2. Only bare C atoms and chains become graphite, so any other fragments can jam the face, and delay that by over 100 K. At 175 °C in r²SCAN+rVV10 the cycles don't settle, but swing, and their mean is given. Such swings need the model's uniform layer, and may not be real.", "rev-vdW-DF2": 523.0, "r²SCAN+rVV10": 523.0, "optB88-vdW": 523.0}, {"member": "Ni(dmap)2", "note": "None up to 923 K in RPBE. With shared crowding, none. The cycles already deposit from 423 K in rev-vdW-DF2 (solid C), 473 K in r²SCAN+rVV10 (solid C) and 373 K in optB88-vdW (solid C), and only the favouring of that solid keeps this from counting. How much of it would form wasn't calculated. At 275 °C rev-vdW-DF2 favours solid C after Ni(dmap)2, by 1.14 eV an atom. The model keeps such atoms on top, for another dose to remove, so a real film may be less pure, or that solid. With no Hubbard U, rev-vdW-DF2 forms NiO from its elements with a static energy of -1.50 eV, 40% less in size than r²SCAN+rVV10's -2.51, so it may miss an oxide. The precursor's carbon has no sink in the model's main runs, so any that stays shuts the face, and limits the growth by assumption. A lack of deposition by the precursor alone, or a window's upper end, is therefore no sign that it's stable. In the other limit, if its carbon can also become graphite with no barrier, which may be too easy, the precursor alone first goes on depositing at 150 °C in rev-vdW-DF2. Only bare C atoms and chains become graphite, so any other fragments can jam the face, and delay that by over 100 K. At 200 to 225 °C in r²SCAN+rVV10 the cycles don't settle, but swing, and their mean is given. Such swings need the model's uniform layer, and may not be real.", "rev-vdW-DF2": 523.0, "r²SCAN+rVV10": 548.0, "optB88-vdW": 523.0}, {"member": "Ni(iPr-dad)2", "note": "None up to 923 K in RPBE. With shared crowding, none. The cycles already deposit from 523 K in rev-vdW-DF2 (solid C), 523 K in r²SCAN+rVV10 (solid C) and 523 K in optB88-vdW (solid C), and only the favouring of that solid keeps this from counting. How much of it would form wasn't calculated. At 350 °C rev-vdW-DF2 favours solid C after Ni(iPr-dad)2, by 0.89 eV an atom. The model keeps such atoms on top, for another dose to remove, so a real film may be less pure, or that solid. With no Hubbard U, rev-vdW-DF2 forms NiO from its elements with a static energy of -1.50 eV, 40% less in size than r²SCAN+rVV10's -2.51, so it may miss an oxide. The precursor's carbon has no sink in the model's main runs, so any that stays shuts the face, and limits the growth by assumption. A lack of deposition by the precursor alone, or a window's upper end, is therefore no sign that it's stable. In the other limit, if its carbon can also become graphite with no barrier, which may be too easy, the precursor alone first goes on depositing at 200 °C in rev-vdW-DF2. Only bare C atoms and chains become graphite, so any other fragments can jam the face, and delay that by over 100 K. At 225 °C in rev-vdW-DF2; 250 to 275 °C in optB88-vdW the cycles don't settle, but swing, and their mean is given. Such swings need the model's uniform layer, and may not be real.", "rev-vdW-DF2": 573.0, "r²SCAN+rVV10": 573.0, "optB88-vdW": 548.0}, {"member": "Ni(tmeda)Cl2", "note": "None up to 923 K in rev-vdW-DF2, r²SCAN+rVV10 and RPBE. With shared crowding, 848 K. The cycles already deposit from 623 K in RPBE (solid C), and only the favouring of that solid keeps this from counting. How much of it would form wasn't calculated. With no Hubbard U, rev-vdW-DF2 forms NiO from its elements with a static energy of -1.50 eV, 40% less in size than r²SCAN+rVV10's -2.51, so it may miss an oxide. The precursor's carbon has no sink in the model's main runs, so any that stays shuts the face, and limits the growth by assumption. A lack of deposition by the precursor alone, or a window's upper end, is therefore no sign that it's stable. In the other limit, if its carbon can also become graphite with no barrier, which may be too easy, the precursor alone first goes on depositing at 500 °C in rev-vdW-DF2. Only bare C atoms and chains become graphite, so any other fragments can jam the face, and delay that by over 100 K. Each functional takes free Ni(tmeda)Cl2 at its own lowest spin, with 0 unpaired electrons in rev-vdW-DF2, but 2 in r²SCAN+rVV10 and 2 in RPBE. On the face they all began from rev-vdW-DF2's spin, so one that favours another may bind it too weakly, by up to several tenths of an eV.", "optB88-vdW": 848.0}, {"member": "NiCl2", "note": "None up to 923 K in r²SCAN+rVV10. The cycles already deposit from 648 K in rev-vdW-DF2 (solid NiO), 673 K in r²SCAN+rVV10 (solid NiO) and 673 K in optB88-vdW (solid NiO), and only the favouring of that solid keeps this from counting. How much of it would form wasn't calculated. For this halide the functionals may err downhill. rev-vdW-DF2's enthalpy of NiCl2(g) → Ni(s) + Cl2(g) at 25 °C is 0.29 eV, 63% under CCSD(T)'s 0.78 (which uses the metal's measured sublimation), and optB88-vdW's is near it. So their growth, above all by the precursor alone, may be false or begin too cold. With no Hubbard U, rev-vdW-DF2 forms NiO from its elements with a static energy of -1.50 eV, 40% less in size than r²SCAN+rVV10's -2.51, so it may miss an oxide. In rev-vdW-DF2 NiCl2's dose is over 10,000 times its vapour pressure at 50 to 275 °C, so it would probably just condense there. The model doesn't let it, so any growth there may be false.", "rev-vdW-DF2": 798.0, "optB88-vdW": 898.0, "RPBE": 923.0}, {"member": "NiCp(NO)", "note": "None up to 923 K in RPBE. With shared crowding, none. The cycles already deposit from 523 K in rev-vdW-DF2 (solid C), 548 K in r²SCAN+rVV10 (solid NiO), 548 K in optB88-vdW (solid C) and 598 K in RPBE (solid C), and only the favouring of that solid keeps this from counting. How much of it would form wasn't calculated. At 350 °C rev-vdW-DF2 favours solid C after NiCp(NO), by 1.15 eV an atom. The model keeps such atoms on top, for another dose to remove, so a real film may be less pure, or that solid. With no Hubbard U, rev-vdW-DF2 forms NiO from its elements with a static energy of -1.50 eV, 40% less in size than r²SCAN+rVV10's -2.51, so it may miss an oxide. The precursor's carbon has no sink in the model's main runs, so any that stays shuts the face, and limits the growth by assumption. A lack of deposition by the precursor alone, or a window's upper end, is therefore no sign that it's stable. In the other limit, if its carbon can also become graphite with no barrier, which may be too easy, the precursor alone first goes on depositing at 300 °C in rev-vdW-DF2. Only bare C atoms and chains become graphite, so any other fragments can jam the face, and delay that by over 100 K.", "rev-vdW-DF2": 573.0, "r²SCAN+rVV10": 648.0, "optB88-vdW": 573.0}, {"member": "NiCp2", "note": "None up to 923 K in RPBE. With shared crowding, 898 K. The cycles already deposit from 548 K in rev-vdW-DF2 (solid C), 548 K in r²SCAN+rVV10 (solid NiO) and 523 K in optB88-vdW (solid C), and only the favouring of that solid keeps this from counting. How much of it would form wasn't calculated. At 350 °C rev-vdW-DF2 favours solid C after NiCp2, by 1.05 eV an atom. The model keeps such atoms on top, for another dose to remove, so a real film may be less pure, or that solid. With no Hubbard U, rev-vdW-DF2 forms NiO from its elements with a static energy of -1.50 eV, 40% less in size than r²SCAN+rVV10's -2.51, so it may miss an oxide. The precursor's carbon has no sink in the model's main runs, so any that stays shuts the face, and limits the growth by assumption. A lack of deposition by the precursor alone, or a window's upper end, is therefore no sign that it's stable. In the other limit, if its carbon can also become graphite with no barrier, which may be too easy, the precursor alone first goes on depositing at 275 °C in rev-vdW-DF2. Only bare C atoms and chains become graphite, so any other fragments can jam the face, and delay that by over 100 K.", "rev-vdW-DF2": 573.0, "r²SCAN+rVV10": 623.0, "optB88-vdW": 573.0}], "agreement": {"margin": 25.0, "all methods but RPBE": {"on_each_member's_sign": {"agree": 11, "disagree": 0}, "on_each_pair's_order": {"agree": 36, "disagree": 0, "too_close_to_tell": 18}}, "all methods": {"on_each_member's_sign": {"agree": 11, "disagree": 0}, "on_each_pair's_order": {"agree": 37, "disagree": 0, "too_close_to_tell": 18}}, "optB88-vdW against rev-vdW-DF2": {"on_each_member's_sign": {"agree": 10, "disagree": 0}, "on_each_pair's_order": {"agree": 35, "disagree": 0, "too_close_to_tell": 10}, "mean_difference": 7.5, "mean_absolute_difference_as_percent_of_the_mean_size": 2.2, "mean_absolute_difference_in_changes_between_members_as_percent_of_their_mean_size": 21.4}, "r²SCAN+rVV10 against rev-vdW-DF2": {"on_each_member's_sign": {"agree": 10, "disagree": 0}, "on_each_pair's_order": {"agree": 28, "disagree": 0, "too_close_to_tell": 17}, "mean_difference": 32.5, "mean_absolute_difference_as_percent_of_the_mean_size": 6.0, "mean_absolute_difference_in_changes_between_members_as_percent_of_their_mean_size": 42.7}, "RPBE against rev-vdW-DF2": {"on_each_member's_sign": {"agree": 3, "disagree": 0}, "on_each_pair's_order": {"agree": 3, "disagree": 0}, "mean_difference": 142.0, "mean_absolute_difference_as_percent_of_the_mean_size": 28.5, "mean_absolute_difference_in_changes_between_members_as_percent_of_their_mean_size": 77.8}}}, {"quantity": "the lowest temperature at which the precursor by itself goes on depositing its metal, or a carbide, nitride, oxide or phosphide of it, in K", "methods_and_checks": ["Our own mean-field simulations of thermal ALD on one face of the film, every 25 °C from 50 to 650 °C, with rate constants from plane-wave DFT: rev-vdW-DF2's structures and vibrations, and each functional's single points. Doses are 10 Pa of the precursor for 2 s and 100 Pa of each co-reactant for 10 s. optB88-vdW is close kin to rev-vdW-DF2, and RPBE has no dispersion, which can give a molecule a false barrier to landing. The model has only the film's own surface and buries free carbon only where a quantity says so, so it can miss the decomposition that ends a real window. It assumes that by-products never return, so that an uphill cycle can run, that a dose of Si or B limits itself, and that just one layer of a compound film can react in a cycle, and mixes freely. It also assumes that H and a co-reactant's own species don't crowd the precursor's, though in DFT's layers they do. Many windows rest on that, so a note gives rev-vdW-DF2's value with shared crowding where it differs. Each cycle has its own list of steps, whose choice can change a carbon-bearing precursor's growth hundreds of times, and decide whether there is any. A full layer can jam, since a step's products need their whole size in it, which can give a false lack of growth. Growth can be very sensitive to those sizes: making one residue 7% smaller cut one cycle's a hundredfold, and giving fragments that differ only in H their own sizes, in place of one, moved some onsets by over 200 K, in several functionals alike. Growth counts as the film's where it's near its composition, the precursor doesn't go on depositing with its residues, and no one foreign solid stays favoured, with over one atom a nm² of its foreign elements on the face, through all the doses (in unlimited growth, the precursor's) of the last cycle, or of most of the last ones where they swing. One usually is after some dose, so a real film may be impure. Growth doesn't count as self-limited where a longer dose of the precursor, or of a co-reactant with Al or Zn, was found to raise the deposit steeply, to several layers. All four functionals put every checked deposition from a halide, a carbonyl or RuO4 too far uphill, by about half of its enthalpy's mean size, so a lack of growth, or etching, may be false even where they agree. This model missed our pass mark against published processes (70% of each outcome right, and temperatures within 50 K, better than guessing their median and 75% in order). So did an earlier version, whose cases guided its changes. It ran at its own doses, on flat faces, and is fitted to no case, but wasn't built blind to any. Growth counted, self-limited or not, at any temperature that the paper tried, unless one foreign solid stayed favoured. The figures are rev-vdW-DF2's. Its new cases are too few for a pass. Of 6 processes that grew the metal, it grew it in 3, but all of those are just old cases with one more dose. In 6 that grew an oxide or a nitride, it grew no metal, but nothing else either. For 7 precursors, its temperatures of decomposition were a mean 219 K from the published ones (42% of the absolute temperature; +162 K with its sign), or 120 K (23%; +40 K) if their carbon can become graphite, against 85 K for guessing their median. Many of the published ones are only upper bounds, and one is disputed. On the old cases, which are no test of the changes, it grew the metal in 19 of the 24 that did (RPBE in 4, and rev-vdW-DF2 in 2 if every adsorbate crowds every other), and wrongly in 3 of the 11 that didn't. It was off by 78 K (16%; +58 K) in 18 lowest reported temperatures of growth, against 47 K for guessing, and by 267 K (50%; +255 K) in 8 of decomposition, or 126 K (24%; +37 K) with graphite, against 86 K. Temperatures outside 50 to 650 °C count as those ends, and without graphite 9 of the 15 precursors didn't decompose below 650 °C. Most of the processes that grew the metal burn the ligands of Ru, Rh or Ir, and none confirms the model's growth from a chloride, or of a silicide or an aluminide. The model also missed our pass mark on published processes for Co, Cu, Ni, Pt, W and four nitrides, with no silicide or aluminide among them. They were listed beforehand, but the model was then changed after runs on closely related cycles, and a few weren't calculated. In rev-vdW-DF2 it grew the metal in 13 of 15 that did (7 if every adsorbate crowds every other, and 4 in RPBE), though two of those were only a Cu precursor's own decomposition. The count stayed at 13 until more of nitrogen's steps were added, which made it 14, but that came after these results had been seen, so the gain is no test. It grew the metal in just 2 of 12 more that had been set aside as poorer tests. It grew a conducting nitride in 2 of 10 that did, and only from 450 °C. Of 28 that gave an oxide, another nitride or nothing, it wrongly grew the conductor in 11 (4 with that crowding), and nothing in 14. With O₂ or O₃ as the only co-reactant, all 12 processes of Co, Cu, Ni and W really gave oxides, but it gave the metal in 7. It was off by a mean 122 K (23% of the absolute temperature; +89 K with its sign) in 11 lowest reported temperatures of growth, most of all on the nitrides, against 79 K for guessing their median. In 11 temperatures of decomposition, many only bounds and none on Cu or Ni, it was off by 264 K (51%; +264 K), or 135 K (26%; +84 K) with graphite, against 66 K. Those figures count as 650 °C the 2 that didn't grow below that, and the 7 that didn't decompose (1 with graphite)."], "members": [{"member": "Ni(CH2CHCH2)2", "note": "No temperature can be given in RPBE. With shared crowding, 473 K. The precursor's carbon has no sink in the model's main runs, so any that stays shuts the face, and limits the growth by assumption. A lack of deposition by the precursor alone, or a window's upper end, is therefore no sign that it's stable. In the other limit, if its carbon can also become graphite with no barrier, which may be too easy, the precursor alone first goes on depositing at 150 °C in rev-vdW-DF2. Only bare C atoms and chains become graphite, so any other fragments can jam the face, and delay that by over 100 K.", "rev-vdW-DF2": 498.0, "r²SCAN+rVV10": 573.0, "optB88-vdW": 473.0}, {"member": "Ni(CH2CHCH2)Cp", "note": "No temperature can be given in RPBE. With shared crowding, 798 K. The precursor's carbon has no sink in the model's main runs, so any that stays shuts the face, and limits the growth by assumption. A lack of deposition by the precursor alone, or a window's upper end, is therefore no sign that it's stable. In the other limit, if its carbon can also become graphite with no barrier, which may be too easy, the precursor alone first goes on depositing at 300 °C in rev-vdW-DF2. Only bare C atoms and chains become graphite, so any other fragments can jam the face, and delay that by over 100 K.", "rev-vdW-DF2": 823.0, "r²SCAN+rVV10": 873.0, "optB88-vdW": 798.0}, {"member": "Ni(CO)4", "note": "Perhaps lower in RPBE. With no Hubbard U, rev-vdW-DF2 forms NiO from its elements with a static energy of -1.50 eV, 40% less in size than r²SCAN+rVV10's -2.51, so it may miss an oxide. The precursor's carbon has no sink in the model's main runs, so any that stays shuts the face, and limits the growth by assumption. A lack of deposition by the precursor alone, or a window's upper end, is therefore no sign that it's stable. In the other limit, if its carbon can also become graphite with no barrier, which may be too easy, the precursor alone first goes on depositing at 75 °C in rev-vdW-DF2. Only bare C atoms and chains become graphite, so any other fragments can jam the face, and delay that by over 100 K.", "rev-vdW-DF2": 348.0, "r²SCAN+rVV10": 348.0, "optB88-vdW": 348.0, "RPBE": 323.0}, {"member": "Ni(EtCp)2", "note": "No temperature can be given in rev-vdW-DF2, r²SCAN+rVV10, optB88-vdW and RPBE. The precursor's carbon has no sink in the model's main runs, so any that stays shuts the face, and limits the growth by assumption. A lack of deposition by the precursor alone, or a window's upper end, is therefore no sign that it's stable. In the other limit, if its carbon can also become graphite with no barrier, which may be too easy, the precursor alone first goes on depositing at 350 °C in rev-vdW-DF2. Only bare C atoms and chains become graphite, so any other fragments can jam the face, and delay that by over 100 K."}, {"member": "Ni(Me-amd)2", "note": "No temperature can be given in rev-vdW-DF2, r²SCAN+rVV10, optB88-vdW and RPBE. The precursor's carbon has no sink in the model's main runs, so any that stays shuts the face, and limits the growth by assumption. A lack of deposition by the precursor alone, or a window's upper end, is therefore no sign that it's stable. In the other limit, if its carbon can also become graphite with no barrier, which may be too easy, the precursor alone first goes on depositing at 300 °C in rev-vdW-DF2. Only bare C atoms and chains become graphite, so any other fragments can jam the face, and delay that by over 100 K."}, {"member": "Ni(acac)2", "note": "No temperature can be given in rev-vdW-DF2, r²SCAN+rVV10, optB88-vdW and RPBE. With no Hubbard U, rev-vdW-DF2 forms NiO from its elements with a static energy of -1.50 eV, 40% less in size than r²SCAN+rVV10's -2.51, so it may miss an oxide. The precursor's carbon has no sink in the model's main runs, so any that stays shuts the face, and limits the growth by assumption. A lack of deposition by the precursor alone, or a window's upper end, is therefore no sign that it's stable. In the other limit, if its carbon can also become graphite with no barrier, which may be too easy, the precursor alone first goes on depositing at 225 °C in rev-vdW-DF2. Only bare C atoms and chains become graphite, so any other fragments can jam the face, and delay that by over 100 K."}, {"member": "Ni(dmap)2", "note": "No temperature can be given in r²SCAN+rVV10 and RPBE. With shared crowding, 473 K. With no Hubbard U, rev-vdW-DF2 forms NiO from its elements with a static energy of -1.50 eV, 40% less in size than r²SCAN+rVV10's -2.51, so it may miss an oxide. The precursor's carbon has no sink in the model's main runs, so any that stays shuts the face, and limits the growth by assumption. A lack of deposition by the precursor alone, or a window's upper end, is therefore no sign that it's stable. In the other limit, if its carbon can also become graphite with no barrier, which may be too easy, the precursor alone first goes on depositing at 150 °C in rev-vdW-DF2. Only bare C atoms and chains become graphite, so any other fragments can jam the face, and delay that by over 100 K.", "rev-vdW-DF2": 448.0, "optB88-vdW": 448.0}, {"member": "Ni(iPr-dad)2", "note": "No temperature can be given in rev-vdW-DF2, r²SCAN+rVV10, optB88-vdW and RPBE. The precursor's carbon has no sink in the model's main runs, so any that stays shuts the face, and limits the growth by assumption. A lack of deposition by the precursor alone, or a window's upper end, is therefore no sign that it's stable. In the other limit, if its carbon can also become graphite with no barrier, which may be too easy, the precursor alone first goes on depositing at 200 °C in rev-vdW-DF2. Only bare C atoms and chains become graphite, so any other fragments can jam the face, and delay that by over 100 K."}, {"member": "Ni(tmeda)Cl2", "note": "No temperature can be given in r²SCAN+rVV10. With shared crowding, 798 K. The precursor's carbon has no sink in the model's main runs, so any that stays shuts the face, and limits the growth by assumption. A lack of deposition by the precursor alone, or a window's upper end, is therefore no sign that it's stable. In the other limit, if its carbon can also become graphite with no barrier, which may be too easy, the precursor alone first goes on depositing at 500 °C in rev-vdW-DF2. Only bare C atoms and chains become graphite, so any other fragments can jam the face, and delay that by over 100 K. Each functional takes free Ni(tmeda)Cl2 at its own lowest spin, with 0 unpaired electrons in rev-vdW-DF2, but 2 in r²SCAN+rVV10 and 2 in RPBE. On the face they all began from rev-vdW-DF2's spin, so one that favours another may bind it too weakly, by up to several tenths of an eV.", "rev-vdW-DF2": 773.0, "optB88-vdW": 823.0, "RPBE": 623.0}, {"member": "NiCl2", "note": "For this halide the functionals may err downhill. rev-vdW-DF2's enthalpy of NiCl2(g) → Ni(s) + Cl2(g) at 25 °C is 0.29 eV, 63% under CCSD(T)'s 0.78 (which uses the metal's measured sublimation), and optB88-vdW's is near it. So their growth, above all by the precursor alone, may be false or begin too cold. In rev-vdW-DF2 NiCl2's dose is over 10,000 times its vapour pressure at 50 to 275 °C, so it would probably just condense there. The model doesn't let it, so any growth there may be false.", "rev-vdW-DF2": 598.0, "r²SCAN+rVV10": 923.0, "optB88-vdW": 623.0, "RPBE": 923.0}, {"member": "NiCp(NO)", "note": "With shared crowding, 823 K. With no Hubbard U, rev-vdW-DF2 forms NiO from its elements with a static energy of -1.50 eV, 40% less in size than r²SCAN+rVV10's -2.51, so it may miss an oxide. The precursor's carbon has no sink in the model's main runs, so any that stays shuts the face, and limits the growth by assumption. A lack of deposition by the precursor alone, or a window's upper end, is therefore no sign that it's stable. In the other limit, if its carbon can also become graphite with no barrier, which may be too easy, the precursor alone first goes on depositing at 300 °C in rev-vdW-DF2. Only bare C atoms and chains become graphite, so any other fragments can jam the face, and delay that by over 100 K.", "rev-vdW-DF2": 798.0, "r²SCAN+rVV10": 773.0, "optB88-vdW": 798.0, "RPBE": 673.0}, {"member": "NiCp2", "note": "No temperature can be given in rev-vdW-DF2, r²SCAN+rVV10, optB88-vdW and RPBE. The precursor's carbon has no sink in the model's main runs, so any that stays shuts the face, and limits the growth by assumption. A lack of deposition by the precursor alone, or a window's upper end, is therefore no sign that it's stable. In the other limit, if its carbon can also become graphite with no barrier, which may be too easy, the precursor alone first goes on depositing at 275 °C in rev-vdW-DF2. Only bare C atoms and chains become graphite, so any other fragments can jam the face, and delay that by over 100 K."}], "agreement": {"margin": 25.0, "all methods but RPBE": {"on_each_member's_sign": {"agree": 7, "disagree": 0}, "on_each_pair's_order": {"agree": 15, "disagree": 2, "too_close_to_tell": 4}}, "all methods": {"on_each_member's_sign": {"agree": 7, "disagree": 0}, "on_each_pair's_order": {"agree": 14, "disagree": 3, "too_close_to_tell": 4}}, "optB88-vdW against rev-vdW-DF2": {"on_each_member's_sign": {"agree": 7, "disagree": 0}, "on_each_pair's_order": {"agree": 17, "disagree": 0, "too_close_to_tell": 4}, "mean_difference": 3.57, "mean_absolute_difference_as_percent_of_the_mean_size": 2.9, "mean_absolute_difference_in_changes_between_members_as_percent_of_their_mean_size": 13.5}, "r²SCAN+rVV10 against rev-vdW-DF2": {"on_each_member's_sign": {"agree": 5, "disagree": 0}, "on_each_pair's_order": {"agree": 7, "disagree": 2, "too_close_to_tell": 1}, "mean_difference": 85.0, "mean_absolute_difference_as_percent_of_the_mean_size": 15.5, "mean_absolute_difference_in_changes_between_members_as_percent_of_their_mean_size": 62.0}, "RPBE against rev-vdW-DF2": {"on_each_member's_sign": {"agree": 4, "disagree": 0}, "on_each_pair's_order": {"agree": 3, "disagree": 2, "too_close_to_tell": 1}, "mean_difference": 6.25, "mean_absolute_difference_as_percent_of_the_mean_size": 24.8, "mean_absolute_difference_in_changes_between_members_as_percent_of_their_mean_size": 100.0}}}, {"quantity": "the lowest temperature at which one dose of the precursor by itself leaves a C atom a nm² in broken ligands, in K", "methods_and_checks": ["Our own mean-field simulations of thermal ALD on one face of the film, every 25 °C from 50 to 650 °C, with rate constants from plane-wave DFT: rev-vdW-DF2's structures and vibrations, and each functional's single points. Doses are 10 Pa of the precursor for 2 s and 100 Pa of each co-reactant for 10 s. optB88-vdW is close kin to rev-vdW-DF2, and RPBE has no dispersion, which can give a molecule a false barrier to landing. The model has only the film's own surface and buries free carbon only where a quantity says so, so it can miss the decomposition that ends a real window. It assumes that by-products never return, so that an uphill cycle can run, that a dose of Si or B limits itself, and that just one layer of a compound film can react in a cycle, and mixes freely. It also assumes that H and a co-reactant's own species don't crowd the precursor's, though in DFT's layers they do. Many windows rest on that, so a note gives rev-vdW-DF2's value with shared crowding where it differs. Each cycle has its own list of steps, whose choice can change a carbon-bearing precursor's growth hundreds of times, and decide whether there is any. A full layer can jam, since a step's products need their whole size in it, which can give a false lack of growth. Growth can be very sensitive to those sizes: making one residue 7% smaller cut one cycle's a hundredfold, and giving fragments that differ only in H their own sizes, in place of one, moved some onsets by over 200 K, in several functionals alike. Growth counts as the film's where it's near its composition, the precursor doesn't go on depositing with its residues, and no one foreign solid stays favoured, with over one atom a nm² of its foreign elements on the face, through all the doses (in unlimited growth, the precursor's) of the last cycle, or of most of the last ones where they swing. One usually is after some dose, so a real film may be impure. Growth doesn't count as self-limited where a longer dose of the precursor, or of a co-reactant with Al or Zn, was found to raise the deposit steeply, to several layers. All four functionals put every checked deposition from a halide, a carbonyl or RuO4 too far uphill, by about half of its enthalpy's mean size, so a lack of growth, or etching, may be false even where they agree. This model missed our pass mark against published processes (70% of each outcome right, and temperatures within 50 K, better than guessing their median and 75% in order). So did an earlier version, whose cases guided its changes. It ran at its own doses, on flat faces, and is fitted to no case, but wasn't built blind to any. Growth counted, self-limited or not, at any temperature that the paper tried, unless one foreign solid stayed favoured. The figures are rev-vdW-DF2's. Its new cases are too few for a pass. Of 6 processes that grew the metal, it grew it in 3, but all of those are just old cases with one more dose. In 6 that grew an oxide or a nitride, it grew no metal, but nothing else either. For 7 precursors, its temperatures of decomposition were a mean 219 K from the published ones (42% of the absolute temperature; +162 K with its sign), or 120 K (23%; +40 K) if their carbon can become graphite, against 85 K for guessing their median. Many of the published ones are only upper bounds, and one is disputed. On the old cases, which are no test of the changes, it grew the metal in 19 of the 24 that did (RPBE in 4, and rev-vdW-DF2 in 2 if every adsorbate crowds every other), and wrongly in 3 of the 11 that didn't. It was off by 78 K (16%; +58 K) in 18 lowest reported temperatures of growth, against 47 K for guessing, and by 267 K (50%; +255 K) in 8 of decomposition, or 126 K (24%; +37 K) with graphite, against 86 K. Temperatures outside 50 to 650 °C count as those ends, and without graphite 9 of the 15 precursors didn't decompose below 650 °C. Most of the processes that grew the metal burn the ligands of Ru, Rh or Ir, and none confirms the model's growth from a chloride, or of a silicide or an aluminide. The model also missed our pass mark on published processes for Co, Cu, Ni, Pt, W and four nitrides, with no silicide or aluminide among them. They were listed beforehand, but the model was then changed after runs on closely related cycles, and a few weren't calculated. In rev-vdW-DF2 it grew the metal in 13 of 15 that did (7 if every adsorbate crowds every other, and 4 in RPBE), though two of those were only a Cu precursor's own decomposition. The count stayed at 13 until more of nitrogen's steps were added, which made it 14, but that came after these results had been seen, so the gain is no test. It grew the metal in just 2 of 12 more that had been set aside as poorer tests. It grew a conducting nitride in 2 of 10 that did, and only from 450 °C. Of 28 that gave an oxide, another nitride or nothing, it wrongly grew the conductor in 11 (4 with that crowding), and nothing in 14. With O₂ or O₃ as the only co-reactant, all 12 processes of Co, Cu, Ni and W really gave oxides, but it gave the metal in 7. It was off by a mean 122 K (23% of the absolute temperature; +89 K with its sign) in 11 lowest reported temperatures of growth, most of all on the nitrides, against 79 K for guessing their median. In 11 temperatures of decomposition, many only bounds and none on Cu or Ni, it was off by 264 K (51%; +264 K), or 135 K (26%; +84 K) with graphite, against 66 K. Those figures count as 650 °C the 2 that didn't grow below that, and the 7 that didn't decompose (1 with graphite)."], "members": [{"member": "Ni(CH2CHCH2)2", "note": "Perhaps lower in rev-vdW-DF2, r²SCAN+rVV10 and optB88-vdW. The precursor's carbon has no sink in the model's main runs, so any that stays shuts the face, and limits the growth by assumption. A lack of deposition by the precursor alone, or a window's upper end, is therefore no sign that it's stable. In the other limit, if its carbon can also become graphite with no barrier, which may be too easy, the precursor alone first goes on depositing at 150 °C in rev-vdW-DF2. Only bare C atoms and chains become graphite, so any other fragments can jam the face, and delay that by over 100 K.", "rev-vdW-DF2": 323.0, "r²SCAN+rVV10": 323.0, "optB88-vdW": 323.0, "RPBE": 923.0}, {"member": "Ni(CH2CHCH2)Cp", "note": "None up to 923 K in RPBE. Perhaps lower in rev-vdW-DF2, r²SCAN+rVV10 and optB88-vdW. The precursor's carbon has no sink in the model's main runs, so any that stays shuts the face, and limits the growth by assumption. A lack of deposition by the precursor alone, or a window's upper end, is therefore no sign that it's stable. In the other limit, if its carbon can also become graphite with no barrier, which may be too easy, the precursor alone first goes on depositing at 300 °C in rev-vdW-DF2. Only bare C atoms and chains become graphite, so any other fragments can jam the face, and delay that by over 100 K.", "rev-vdW-DF2": 323.0, "r²SCAN+rVV10": 323.0, "optB88-vdW": 323.0}, {"member": "Ni(CO)4", "note": "None up to 923 K in rev-vdW-DF2, r²SCAN+rVV10, optB88-vdW and RPBE. With no Hubbard U, rev-vdW-DF2 forms NiO from its elements with a static energy of -1.50 eV, 40% less in size than r²SCAN+rVV10's -2.51, so it may miss an oxide. The precursor's carbon has no sink in the model's main runs, so any that stays shuts the face, and limits the growth by assumption. A lack of deposition by the precursor alone, or a window's upper end, is therefore no sign that it's stable. In the other limit, if its carbon can also become graphite with no barrier, which may be too easy, the precursor alone first goes on depositing at 75 °C in rev-vdW-DF2. Only bare C atoms and chains become graphite, so any other fragments can jam the face, and delay that by over 100 K."}, {"member": "Ni(EtCp)2", "note": "None up to 923 K in RPBE. Perhaps lower in rev-vdW-DF2, r²SCAN+rVV10 and optB88-vdW. The precursor's carbon has no sink in the model's main runs, so any that stays shuts the face, and limits the growth by assumption. A lack of deposition by the precursor alone, or a window's upper end, is therefore no sign that it's stable. In the other limit, if its carbon can also become graphite with no barrier, which may be too easy, the precursor alone first goes on depositing at 350 °C in rev-vdW-DF2. Only bare C atoms and chains become graphite, so any other fragments can jam the face, and delay that by over 100 K.", "rev-vdW-DF2": 323.0, "r²SCAN+rVV10": 323.0, "optB88-vdW": 323.0}, {"member": "Ni(Me-amd)2", "note": "None up to 923 K in RPBE. Perhaps lower in rev-vdW-DF2, r²SCAN+rVV10 and optB88-vdW. The precursor's carbon has no sink in the model's main runs, so any that stays shuts the face, and limits the growth by assumption. A lack of deposition by the precursor alone, or a window's upper end, is therefore no sign that it's stable. In the other limit, if its carbon can also become graphite with no barrier, which may be too easy, the precursor alone first goes on depositing at 300 °C in rev-vdW-DF2. Only bare C atoms and chains become graphite, so any other fragments can jam the face, and delay that by over 100 K.", "rev-vdW-DF2": 323.0, "r²SCAN+rVV10": 323.0, "optB88-vdW": 323.0}, {"member": "Ni(acac)2", "note": "None up to 923 K in RPBE. Perhaps lower in rev-vdW-DF2, r²SCAN+rVV10 and optB88-vdW. With no Hubbard U, rev-vdW-DF2 forms NiO from its elements with a static energy of -1.50 eV, 40% less in size than r²SCAN+rVV10's -2.51, so it may miss an oxide. The precursor's carbon has no sink in the model's main runs, so any that stays shuts the face, and limits the growth by assumption. A lack of deposition by the precursor alone, or a window's upper end, is therefore no sign that it's stable. In the other limit, if its carbon can also become graphite with no barrier, which may be too easy, the precursor alone first goes on depositing at 225 °C in rev-vdW-DF2. Only bare C atoms and chains become graphite, so any other fragments can jam the face, and delay that by over 100 K.", "rev-vdW-DF2": 323.0, "r²SCAN+rVV10": 323.0, "optB88-vdW": 323.0}, {"member": "Ni(dmap)2", "note": "None up to 923 K in RPBE. Perhaps lower in rev-vdW-DF2, r²SCAN+rVV10 and optB88-vdW. With no Hubbard U, rev-vdW-DF2 forms NiO from its elements with a static energy of -1.50 eV, 40% less in size than r²SCAN+rVV10's -2.51, so it may miss an oxide. The precursor's carbon has no sink in the model's main runs, so any that stays shuts the face, and limits the growth by assumption. A lack of deposition by the precursor alone, or a window's upper end, is therefore no sign that it's stable. In the other limit, if its carbon can also become graphite with no barrier, which may be too easy, the precursor alone first goes on depositing at 150 °C in rev-vdW-DF2. Only bare C atoms and chains become graphite, so any other fragments can jam the face, and delay that by over 100 K.", "rev-vdW-DF2": 323.0, "r²SCAN+rVV10": 323.0, "optB88-vdW": 323.0}, {"member": "Ni(iPr-dad)2", "note": "None up to 923 K in RPBE. Perhaps lower in rev-vdW-DF2, r²SCAN+rVV10 and optB88-vdW. The precursor's carbon has no sink in the model's main runs, so any that stays shuts the face, and limits the growth by assumption. A lack of deposition by the precursor alone, or a window's upper end, is therefore no sign that it's stable. In the other limit, if its carbon can also become graphite with no barrier, which may be too easy, the precursor alone first goes on depositing at 200 °C in rev-vdW-DF2. Only bare C atoms and chains become graphite, so any other fragments can jam the face, and delay that by over 100 K.", "rev-vdW-DF2": 323.0, "r²SCAN+rVV10": 323.0, "optB88-vdW": 323.0}, {"member": "Ni(tmeda)Cl2", "note": "With shared crowding, 723 K. The precursor's carbon has no sink in the model's main runs, so any that stays shuts the face, and limits the growth by assumption. A lack of deposition by the precursor alone, or a window's upper end, is therefore no sign that it's stable. In the other limit, if its carbon can also become graphite with no barrier, which may be too easy, the precursor alone first goes on depositing at 500 °C in rev-vdW-DF2. Only bare C atoms and chains become graphite, so any other fragments can jam the face, and delay that by over 100 K. Each functional takes free Ni(tmeda)Cl2 at its own lowest spin, with 0 unpaired electrons in rev-vdW-DF2, but 2 in r²SCAN+rVV10 and 2 in RPBE. On the face they all began from rev-vdW-DF2's spin, so one that favours another may bind it too weakly, by up to several tenths of an eV.", "rev-vdW-DF2": 698.0, "r²SCAN+rVV10": 773.0, "optB88-vdW": 748.0, "RPBE": 423.0}, {"member": "NiCp(NO)", "note": "Perhaps lower in rev-vdW-DF2, r²SCAN+rVV10 and optB88-vdW. With no Hubbard U, rev-vdW-DF2 forms NiO from its elements with a static energy of -1.50 eV, 40% less in size than r²SCAN+rVV10's -2.51, so it may miss an oxide. The precursor's carbon has no sink in the model's main runs, so any that stays shuts the face, and limits the growth by assumption. A lack of deposition by the precursor alone, or a window's upper end, is therefore no sign that it's stable. In the other limit, if its carbon can also become graphite with no barrier, which may be too easy, the precursor alone first goes on depositing at 300 °C in rev-vdW-DF2. Only bare C atoms and chains become graphite, so any other fragments can jam the face, and delay that by over 100 K.", "rev-vdW-DF2": 323.0, "r²SCAN+rVV10": 323.0, "optB88-vdW": 323.0, "RPBE": 448.0}, {"member": "NiCp2", "note": "None up to 923 K in RPBE. Perhaps lower in rev-vdW-DF2, r²SCAN+rVV10 and optB88-vdW. With shared crowding, 348 K. The precursor's carbon has no sink in the model's main runs, so any that stays shuts the face, and limits the growth by assumption. A lack of deposition by the precursor alone, or a window's upper end, is therefore no sign that it's stable. In the other limit, if its carbon can also become graphite with no barrier, which may be too easy, the precursor alone first goes on depositing at 275 °C in rev-vdW-DF2. Only bare C atoms and chains become graphite, so any other fragments can jam the face, and delay that by over 100 K.", "rev-vdW-DF2": 323.0, "r²SCAN+rVV10": 323.0, "optB88-vdW": 323.0}], "agreement": {"margin": 25.0, "all methods but RPBE": {"on_each_member's_sign": {"agree": 10, "disagree": 0}, "on_each_pair's_order": {"agree": 9, "disagree": 0, "too_close_to_tell": 36}}, "all methods": {"on_each_member's_sign": {"agree": 10, "disagree": 0}, "on_each_pair's_order": {"agree": 7, "disagree": 1, "too_close_to_tell": 37}}, "r²SCAN+rVV10 against rev-vdW-DF2": {"on_each_member's_sign": {"agree": 10, "disagree": 0}, "on_each_pair's_order": {"agree": 9, "disagree": 0, "too_close_to_tell": 36}, "mean_difference": 7.5, "mean_absolute_difference_as_percent_of_the_mean_size": 2.1, "mean_absolute_difference_in_changes_between_members_as_percent_of_their_mean_size": 20.0}, "optB88-vdW against rev-vdW-DF2": {"on_each_member's_sign": {"agree": 10, "disagree": 0}, "on_each_pair's_order": {"agree": 9, "disagree": 0, "too_close_to_tell": 36}, "mean_difference": 5.0, "mean_absolute_difference_as_percent_of_the_mean_size": 1.4, "mean_absolute_difference_in_changes_between_members_as_percent_of_their_mean_size": 13.3}, "RPBE against rev-vdW-DF2": {"on_each_member's_sign": {"agree": 3, "disagree": 0}, "on_each_pair's_order": {"agree": 0, "disagree": 1, "too_close_to_tell": 2}, "mean_difference": 150.0, "mean_absolute_difference_as_percent_of_the_mean_size": 74.4, "mean_absolute_difference_in_changes_between_members_as_percent_of_their_mean_size": 233.3}}}, {"quantity": "the lowest temperature at which the precursor by itself goes on depositing if its carbon can also become graphite with no barrier, in K", "methods_and_checks": ["Our own mean-field simulations of thermal ALD on one face of the film, every 25 °C from 50 to 650 °C, with rate constants from plane-wave DFT: rev-vdW-DF2's structures and vibrations, and each functional's single points. Doses are 10 Pa of the precursor for 2 s and 100 Pa of each co-reactant for 10 s. optB88-vdW is close kin to rev-vdW-DF2, and RPBE has no dispersion, which can give a molecule a false barrier to landing. The model has only the film's own surface and buries free carbon only where a quantity says so, so it can miss the decomposition that ends a real window. It assumes that by-products never return, so that an uphill cycle can run, that a dose of Si or B limits itself, and that just one layer of a compound film can react in a cycle, and mixes freely. It also assumes that H and a co-reactant's own species don't crowd the precursor's, though in DFT's layers they do. Many windows rest on that, so a note gives rev-vdW-DF2's value with shared crowding where it differs. Each cycle has its own list of steps, whose choice can change a carbon-bearing precursor's growth hundreds of times, and decide whether there is any. A full layer can jam, since a step's products need their whole size in it, which can give a false lack of growth. Growth can be very sensitive to those sizes: making one residue 7% smaller cut one cycle's a hundredfold, and giving fragments that differ only in H their own sizes, in place of one, moved some onsets by over 200 K, in several functionals alike. Growth counts as the film's where it's near its composition, the precursor doesn't go on depositing with its residues, and no one foreign solid stays favoured, with over one atom a nm² of its foreign elements on the face, through all the doses (in unlimited growth, the precursor's) of the last cycle, or of most of the last ones where they swing. One usually is after some dose, so a real film may be impure. Growth doesn't count as self-limited where a longer dose of the precursor, or of a co-reactant with Al or Zn, was found to raise the deposit steeply, to several layers. All four functionals put every checked deposition from a halide, a carbonyl or RuO4 too far uphill, by about half of its enthalpy's mean size, so a lack of growth, or etching, may be false even where they agree. This model missed our pass mark against published processes (70% of each outcome right, and temperatures within 50 K, better than guessing their median and 75% in order). So did an earlier version, whose cases guided its changes. It ran at its own doses, on flat faces, and is fitted to no case, but wasn't built blind to any. Growth counted, self-limited or not, at any temperature that the paper tried, unless one foreign solid stayed favoured. The figures are rev-vdW-DF2's. Its new cases are too few for a pass. Of 6 processes that grew the metal, it grew it in 3, but all of those are just old cases with one more dose. In 6 that grew an oxide or a nitride, it grew no metal, but nothing else either. For 7 precursors, its temperatures of decomposition were a mean 219 K from the published ones (42% of the absolute temperature; +162 K with its sign), or 120 K (23%; +40 K) if their carbon can become graphite, against 85 K for guessing their median. Many of the published ones are only upper bounds, and one is disputed. On the old cases, which are no test of the changes, it grew the metal in 19 of the 24 that did (RPBE in 4, and rev-vdW-DF2 in 2 if every adsorbate crowds every other), and wrongly in 3 of the 11 that didn't. It was off by 78 K (16%; +58 K) in 18 lowest reported temperatures of growth, against 47 K for guessing, and by 267 K (50%; +255 K) in 8 of decomposition, or 126 K (24%; +37 K) with graphite, against 86 K. Temperatures outside 50 to 650 °C count as those ends, and without graphite 9 of the 15 precursors didn't decompose below 650 °C. Most of the processes that grew the metal burn the ligands of Ru, Rh or Ir, and none confirms the model's growth from a chloride, or of a silicide or an aluminide. The model also missed our pass mark on published processes for Co, Cu, Ni, Pt, W and four nitrides, with no silicide or aluminide among them. They were listed beforehand, but the model was then changed after runs on closely related cycles, and a few weren't calculated. In rev-vdW-DF2 it grew the metal in 13 of 15 that did (7 if every adsorbate crowds every other, and 4 in RPBE), though two of those were only a Cu precursor's own decomposition. The count stayed at 13 until more of nitrogen's steps were added, which made it 14, but that came after these results had been seen, so the gain is no test. It grew the metal in just 2 of 12 more that had been set aside as poorer tests. It grew a conducting nitride in 2 of 10 that did, and only from 450 °C. Of 28 that gave an oxide, another nitride or nothing, it wrongly grew the conductor in 11 (4 with that crowding), and nothing in 14. With O₂ or O₃ as the only co-reactant, all 12 processes of Co, Cu, Ni and W really gave oxides, but it gave the metal in 7. It was off by a mean 122 K (23% of the absolute temperature; +89 K with its sign) in 11 lowest reported temperatures of growth, most of all on the nitrides, against 79 K for guessing their median. In 11 temperatures of decomposition, many only bounds and none on Cu or Ni, it was off by 264 K (51%; +264 K), or 135 K (26%; +84 K) with graphite, against 66 K. Those figures count as 650 °C the 2 that didn't grow below that, and the 7 that didn't decompose (1 with graphite)."], "members": [{"member": "Ni(CH2CHCH2)2", "note": "With shared crowding, 448 K. The precursor's carbon has no sink in the model's main runs, so any that stays shuts the face, and limits the growth by assumption. A lack of deposition by the precursor alone, or a window's upper end, is therefore no sign that it's stable. In the other limit, if its carbon can also become graphite with no barrier, which may be too easy, the precursor alone first goes on depositing at 150 °C in rev-vdW-DF2. Only bare C atoms and chains become graphite, so any other fragments can jam the face, and delay that by over 100 K.", "rev-vdW-DF2": 423.0, "r²SCAN+rVV10": 423.0, "optB88-vdW": 423.0, "RPBE": 848.0}, {"member": "Ni(CH2CHCH2)Cp", "note": "No temperature can be given in RPBE. With shared crowding, 598 K. The precursor's carbon has no sink in the model's main runs, so any that stays shuts the face, and limits the growth by assumption. A lack of deposition by the precursor alone, or a window's upper end, is therefore no sign that it's stable. In the other limit, if its carbon can also become graphite with no barrier, which may be too easy, the precursor alone first goes on depositing at 300 °C in rev-vdW-DF2. Only bare C atoms and chains become graphite, so any other fragments can jam the face, and delay that by over 100 K.", "rev-vdW-DF2": 573.0, "r²SCAN+rVV10": 523.0, "optB88-vdW": 573.0}, {"member": "Ni(CO)4", "note": "Perhaps lower in RPBE. With no Hubbard U, rev-vdW-DF2 forms NiO from its elements with a static energy of -1.50 eV, 40% less in size than r²SCAN+rVV10's -2.51, so it may miss an oxide. The precursor's carbon has no sink in the model's main runs, so any that stays shuts the face, and limits the growth by assumption. A lack of deposition by the precursor alone, or a window's upper end, is therefore no sign that it's stable. In the other limit, if its carbon can also become graphite with no barrier, which may be too easy, the precursor alone first goes on depositing at 75 °C in rev-vdW-DF2. Only bare C atoms and chains become graphite, so any other fragments can jam the face, and delay that by over 100 K.", "rev-vdW-DF2": 348.0, "r²SCAN+rVV10": 348.0, "optB88-vdW": 348.0, "RPBE": 323.0}, {"member": "Ni(EtCp)2", "note": "No temperature can be given in RPBE. The precursor's carbon has no sink in the model's main runs, so any that stays shuts the face, and limits the growth by assumption. A lack of deposition by the precursor alone, or a window's upper end, is therefore no sign that it's stable. In the other limit, if its carbon can also become graphite with no barrier, which may be too easy, the precursor alone first goes on depositing at 350 °C in rev-vdW-DF2. Only bare C atoms and chains become graphite, so any other fragments can jam the face, and delay that by over 100 K.", "rev-vdW-DF2": 623.0, "r²SCAN+rVV10": 598.0, "optB88-vdW": 623.0}, {"member": "Ni(Me-amd)2", "note": "No temperature can be given in RPBE. The precursor's carbon has no sink in the model's main runs, so any that stays shuts the face, and limits the growth by assumption. A lack of deposition by the precursor alone, or a window's upper end, is therefore no sign that it's stable. In the other limit, if its carbon can also become graphite with no barrier, which may be too easy, the precursor alone first goes on depositing at 300 °C in rev-vdW-DF2. Only bare C atoms and chains become graphite, so any other fragments can jam the face, and delay that by over 100 K.", "rev-vdW-DF2": 573.0, "r²SCAN+rVV10": 573.0, "optB88-vdW": 573.0}, {"member": "Ni(acac)2", "note": "No temperature can be given in RPBE. With no Hubbard U, rev-vdW-DF2 forms NiO from its elements with a static energy of -1.50 eV, 40% less in size than r²SCAN+rVV10's -2.51, so it may miss an oxide. The precursor's carbon has no sink in the model's main runs, so any that stays shuts the face, and limits the growth by assumption. A lack of deposition by the precursor alone, or a window's upper end, is therefore no sign that it's stable. In the other limit, if its carbon can also become graphite with no barrier, which may be too easy, the precursor alone first goes on depositing at 225 °C in rev-vdW-DF2. Only bare C atoms and chains become graphite, so any other fragments can jam the face, and delay that by over 100 K.", "rev-vdW-DF2": 498.0, "r²SCAN+rVV10": 473.0, "optB88-vdW": 473.0}, {"member": "Ni(dmap)2", "note": "No temperature can be given in RPBE. With shared crowding, 448 K. With no Hubbard U, rev-vdW-DF2 forms NiO from its elements with a static energy of -1.50 eV, 40% less in size than r²SCAN+rVV10's -2.51, so it may miss an oxide. The precursor's carbon has no sink in the model's main runs, so any that stays shuts the face, and limits the growth by assumption. A lack of deposition by the precursor alone, or a window's upper end, is therefore no sign that it's stable. In the other limit, if its carbon can also become graphite with no barrier, which may be too easy, the precursor alone first goes on depositing at 150 °C in rev-vdW-DF2. Only bare C atoms and chains become graphite, so any other fragments can jam the face, and delay that by over 100 K.", "rev-vdW-DF2": 423.0, "r²SCAN+rVV10": 448.0, "optB88-vdW": 423.0}, {"member": "Ni(iPr-dad)2", "note": "No temperature can be given in RPBE. With shared crowding, 498 K. The precursor's carbon has no sink in the model's main runs, so any that stays shuts the face, and limits the growth by assumption. A lack of deposition by the precursor alone, or a window's upper end, is therefore no sign that it's stable. In the other limit, if its carbon can also become graphite with no barrier, which may be too easy, the precursor alone first goes on depositing at 200 °C in rev-vdW-DF2. Only bare C atoms and chains become graphite, so any other fragments can jam the face, and delay that by over 100 K.", "rev-vdW-DF2": 473.0, "r²SCAN+rVV10": 498.0, "optB88-vdW": 498.0}, {"member": "Ni(tmeda)Cl2", "note": "With shared crowding, 798 K. The precursor's carbon has no sink in the model's main runs, so any that stays shuts the face, and limits the growth by assumption. A lack of deposition by the precursor alone, or a window's upper end, is therefore no sign that it's stable. In the other limit, if its carbon can also become graphite with no barrier, which may be too easy, the precursor alone first goes on depositing at 500 °C in rev-vdW-DF2. Only bare C atoms and chains become graphite, so any other fragments can jam the face, and delay that by over 100 K. Each functional takes free Ni(tmeda)Cl2 at its own lowest spin, with 0 unpaired electrons in rev-vdW-DF2, but 2 in r²SCAN+rVV10 and 2 in RPBE. On the face they all began from rev-vdW-DF2's spin, so one that favours another may bind it too weakly, by up to several tenths of an eV.", "rev-vdW-DF2": 773.0, "r²SCAN+rVV10": 898.0, "optB88-vdW": 773.0, "RPBE": 598.0}, {"member": "NiCp(NO)", "note": "With shared crowding, 598 K. With no Hubbard U, rev-vdW-DF2 forms NiO from its elements with a static energy of -1.50 eV, 40% less in size than r²SCAN+rVV10's -2.51, so it may miss an oxide. The precursor's carbon has no sink in the model's main runs, so any that stays shuts the face, and limits the growth by assumption. A lack of deposition by the precursor alone, or a window's upper end, is therefore no sign that it's stable. In the other limit, if its carbon can also become graphite with no barrier, which may be too easy, the precursor alone first goes on depositing at 300 °C in rev-vdW-DF2. Only bare C atoms and chains become graphite, so any other fragments can jam the face, and delay that by over 100 K.", "rev-vdW-DF2": 573.0, "r²SCAN+rVV10": 548.0, "optB88-vdW": 598.0, "RPBE": 573.0}, {"member": "NiCp2", "note": "No temperature can be given in RPBE. With shared crowding, 573 K. The precursor's carbon has no sink in the model's main runs, so any that stays shuts the face, and limits the growth by assumption. A lack of deposition by the precursor alone, or a window's upper end, is therefore no sign that it's stable. In the other limit, if its carbon can also become graphite with no barrier, which may be too easy, the precursor alone first goes on depositing at 275 °C in rev-vdW-DF2. Only bare C atoms and chains become graphite, so any other fragments can jam the face, and delay that by over 100 K.", "rev-vdW-DF2": 548.0, "r²SCAN+rVV10": 523.0, "optB88-vdW": 548.0}], "agreement": {"margin": 25.0, "all methods but RPBE": {"on_each_member's_sign": {"agree": 11, "disagree": 0}, "on_each_pair's_order": {"agree": 42, "disagree": 0, "too_close_to_tell": 13}}, "all methods": {"on_each_member's_sign": {"agree": 11, "disagree": 0}, "on_each_pair's_order": {"agree": 39, "disagree": 2, "too_close_to_tell": 14}}, "r²SCAN+rVV10 against rev-vdW-DF2": {"on_each_member's_sign": {"agree": 11, "disagree": 0}, "on_each_pair's_order": {"agree": 43, "disagree": 0, "too_close_to_tell": 12}, "mean_difference": 2.27, "mean_absolute_difference_as_percent_of_the_mean_size": 5.6, "mean_absolute_difference_in_changes_between_members_as_percent_of_their_mean_size": 35.6}, "optB88-vdW against rev-vdW-DF2": {"on_each_member's_sign": {"agree": 11, "disagree": 0}, "on_each_pair's_order": {"agree": 46, "disagree": 0, "too_close_to_tell": 9}, "mean_difference": 2.27, "mean_absolute_difference_as_percent_of_the_mean_size": 1.3, "mean_absolute_difference_in_changes_between_members_as_percent_of_their_mean_size": 9.6}, "RPBE against rev-vdW-DF2": {"on_each_member's_sign": {"agree": 4, "disagree": 0}, "on_each_pair's_order": {"agree": 3, "disagree": 2, "too_close_to_tell": 1}, "mean_difference": 56.2, "mean_absolute_difference_as_percent_of_the_mean_size": 29.5, "mean_absolute_difference_in_changes_between_members_as_percent_of_their_mean_size": 128.1}}}, {"quantity": "the width of the film's window of self-limited growth up to 400 °C, in K (25 for each temperature in it)", "methods_and_checks": ["Our own mean-field simulations of thermal ALD on one face of the film, every 25 °C from 50 to 650 °C, with rate constants from plane-wave DFT: rev-vdW-DF2's structures and vibrations, and each functional's single points. Doses are 10 Pa of the precursor for 2 s and 100 Pa of each co-reactant for 10 s. optB88-vdW is close kin to rev-vdW-DF2, and RPBE has no dispersion, which can give a molecule a false barrier to landing. The model has only the film's own surface and buries free carbon only where a quantity says so, so it can miss the decomposition that ends a real window. It assumes that by-products never return, so that an uphill cycle can run, that a dose of Si or B limits itself, and that just one layer of a compound film can react in a cycle, and mixes freely. It also assumes that H and a co-reactant's own species don't crowd the precursor's, though in DFT's layers they do. Many windows rest on that, so a note gives rev-vdW-DF2's value with shared crowding where it differs. Each cycle has its own list of steps, whose choice can change a carbon-bearing precursor's growth hundreds of times, and decide whether there is any. A full layer can jam, since a step's products need their whole size in it, which can give a false lack of growth. Growth can be very sensitive to those sizes: making one residue 7% smaller cut one cycle's a hundredfold, and giving fragments that differ only in H their own sizes, in place of one, moved some onsets by over 200 K, in several functionals alike. Growth counts as the film's where it's near its composition, the precursor doesn't go on depositing with its residues, and no one foreign solid stays favoured, with over one atom a nm² of its foreign elements on the face, through all the doses (in unlimited growth, the precursor's) of the last cycle, or of most of the last ones where they swing. One usually is after some dose, so a real film may be impure. Growth doesn't count as self-limited where a longer dose of the precursor, or of a co-reactant with Al or Zn, was found to raise the deposit steeply, to several layers. All four functionals put every checked deposition from a halide, a carbonyl or RuO4 too far uphill, by about half of its enthalpy's mean size, so a lack of growth, or etching, may be false even where they agree. This model missed our pass mark against published processes (70% of each outcome right, and temperatures within 50 K, better than guessing their median and 75% in order). So did an earlier version, whose cases guided its changes. It ran at its own doses, on flat faces, and is fitted to no case, but wasn't built blind to any. Growth counted, self-limited or not, at any temperature that the paper tried, unless one foreign solid stayed favoured. The figures are rev-vdW-DF2's. Its new cases are too few for a pass. Of 6 processes that grew the metal, it grew it in 3, but all of those are just old cases with one more dose. In 6 that grew an oxide or a nitride, it grew no metal, but nothing else either. For 7 precursors, its temperatures of decomposition were a mean 219 K from the published ones (42% of the absolute temperature; +162 K with its sign), or 120 K (23%; +40 K) if their carbon can become graphite, against 85 K for guessing their median. Many of the published ones are only upper bounds, and one is disputed. On the old cases, which are no test of the changes, it grew the metal in 19 of the 24 that did (RPBE in 4, and rev-vdW-DF2 in 2 if every adsorbate crowds every other), and wrongly in 3 of the 11 that didn't. It was off by 78 K (16%; +58 K) in 18 lowest reported temperatures of growth, against 47 K for guessing, and by 267 K (50%; +255 K) in 8 of decomposition, or 126 K (24%; +37 K) with graphite, against 86 K. Temperatures outside 50 to 650 °C count as those ends, and without graphite 9 of the 15 precursors didn't decompose below 650 °C. Most of the processes that grew the metal burn the ligands of Ru, Rh or Ir, and none confirms the model's growth from a chloride, or of a silicide or an aluminide. The model also missed our pass mark on published processes for Co, Cu, Ni, Pt, W and four nitrides, with no silicide or aluminide among them. They were listed beforehand, but the model was then changed after runs on closely related cycles, and a few weren't calculated. In rev-vdW-DF2 it grew the metal in 13 of 15 that did (7 if every adsorbate crowds every other, and 4 in RPBE), though two of those were only a Cu precursor's own decomposition. The count stayed at 13 until more of nitrogen's steps were added, which made it 14, but that came after these results had been seen, so the gain is no test. It grew the metal in just 2 of 12 more that had been set aside as poorer tests. It grew a conducting nitride in 2 of 10 that did, and only from 450 °C. Of 28 that gave an oxide, another nitride or nothing, it wrongly grew the conductor in 11 (4 with that crowding), and nothing in 14. With O₂ or O₃ as the only co-reactant, all 12 processes of Co, Cu, Ni and W really gave oxides, but it gave the metal in 7. It was off by a mean 122 K (23% of the absolute temperature; +89 K with its sign) in 11 lowest reported temperatures of growth, most of all on the nitrides, against 79 K for guessing their median. In 11 temperatures of decomposition, many only bounds and none on Cu or Ni, it was off by 264 K (51%; +264 K), or 135 K (26%; +84 K) with graphite, against 66 K. Those figures count as 650 °C the 2 that didn't grow below that, and the 7 that didn't decompose (1 with graphite)."], "members": [{"member": "Ni(CH2CHCH2)2", "note": "With no Hubbard U, rev-vdW-DF2 forms NiO from its elements with a static energy of -1.50 eV, 40% less in size than r²SCAN+rVV10's -2.51, so it may miss an oxide. The precursor's carbon has no sink in the model's main runs, so any that stays shuts the face, and limits the growth by assumption. A lack of deposition by the precursor alone, or a window's upper end, is therefore no sign that it's stable. In the other limit, if its carbon can also become graphite with no barrier, which may be too easy, the precursor alone first goes on depositing at 150 °C in rev-vdW-DF2. Only bare C atoms and chains become graphite, so any other fragments can jam the face, and delay that by over 100 K.", "rev-vdW-DF2": 0.0, "r²SCAN+rVV10": 75.0, "optB88-vdW": 0.0, "RPBE": 0.0}, {"member": "Ni(CH2CHCH2)Cp", "note": "With shared crowding, 0 K. The precursor's own deposition leaves 0 K of rev-vdW-DF2's window if its carbon can also become graphite with no barrier. At 350 °C rev-vdW-DF2 favours solid C after Ni(CH2CHCH2)Cp, by 0.99 eV an atom. The model keeps such atoms on top, for another dose to remove, so a real film may be less pure, or that solid. With no Hubbard U, rev-vdW-DF2 forms NiO from its elements with a static energy of -1.50 eV, 40% less in size than r²SCAN+rVV10's -2.51, so it may miss an oxide. The precursor's carbon has no sink in the model's main runs, so any that stays shuts the face, and limits the growth by assumption. A lack of deposition by the precursor alone, or a window's upper end, is therefore no sign that it's stable. In the other limit, if its carbon can also become graphite with no barrier, which may be too easy, the precursor alone first goes on depositing at 300 °C in rev-vdW-DF2. Only bare C atoms and chains become graphite, so any other fragments can jam the face, and delay that by over 100 K.", "rev-vdW-DF2": 125.0, "r²SCAN+rVV10": 75.0, "optB88-vdW": 125.0, "RPBE": 0.0}, {"member": "Ni(CO)4", "note": "With no Hubbard U, rev-vdW-DF2 forms NiO from its elements with a static energy of -1.50 eV, 40% less in size than r²SCAN+rVV10's -2.51, so it may miss an oxide. The precursor's carbon has no sink in the model's main runs, so any that stays shuts the face, and limits the growth by assumption. A lack of deposition by the precursor alone, or a window's upper end, is therefore no sign that it's stable. In the other limit, if its carbon can also become graphite with no barrier, which may be too easy, the precursor alone first goes on depositing at 75 °C in rev-vdW-DF2. Only bare C atoms and chains become graphite, so any other fragments can jam the face, and delay that by over 100 K.", "rev-vdW-DF2": 0.0, "r²SCAN+rVV10": 0.0, "optB88-vdW": 0.0, "RPBE": 0.0}, {"member": "Ni(EtCp)2", "note": "With shared crowding, 0 K. The precursor's own deposition leaves 0 K of rev-vdW-DF2's window if its carbon can also become graphite with no barrier. At 375 °C rev-vdW-DF2 favours solid C after Ni(EtCp)2, by 0.91 eV an atom. The model keeps such atoms on top, for another dose to remove, so a real film may be less pure, or that solid. With no Hubbard U, rev-vdW-DF2 forms NiO from its elements with a static energy of -1.50 eV, 40% less in size than r²SCAN+rVV10's -2.51, so it may miss an oxide. The precursor's carbon has no sink in the model's main runs, so any that stays shuts the face, and limits the growth by assumption. A lack of deposition by the precursor alone, or a window's upper end, is therefore no sign that it's stable. In the other limit, if its carbon can also become graphite with no barrier, which may be too easy, the precursor alone first goes on depositing at 350 °C in rev-vdW-DF2. Only bare C atoms and chains become graphite, so any other fragments can jam the face, and delay that by over 100 K. At 300 °C in rev-vdW-DF2; 250 to 275 °C in r²SCAN+rVV10 the cycles don't settle, but swing, and their mean is given. Such swings need the model's uniform layer, and may not be real.", "rev-vdW-DF2": 75.0, "r²SCAN+rVV10": 50.0, "optB88-vdW": 75.0, "RPBE": 0.0}, {"member": "Ni(Me-amd)2", "note": "With shared crowding, 0 K. The precursor's own deposition leaves 0 K of rev-vdW-DF2's window if its carbon can also become graphite with no barrier. At 375 °C rev-vdW-DF2 favours solid C after Ni(Me-amd)2, by 0.98 eV an atom; and NiO after H2O, by 0.08 eV an atom. The model keeps such atoms on top, for another dose to remove, so a real film may be less pure, or that solid. With no Hubbard U, rev-vdW-DF2 forms NiO from its elements with a static energy of -1.50 eV, 40% less in size than r²SCAN+rVV10's -2.51, so it may miss an oxide. The precursor's carbon has no sink in the model's main runs, so any that stays shuts the face, and limits the growth by assumption. A lack of deposition by the precursor alone, or a window's upper end, is therefore no sign that it's stable. In the other limit, if its carbon can also become graphite with no barrier, which may be too easy, the precursor alone first goes on depositing at 300 °C in rev-vdW-DF2. Only bare C atoms and chains become graphite, so any other fragments can jam the face, and delay that by over 100 K.", "rev-vdW-DF2": 75.0, "r²SCAN+rVV10": 50.0, "optB88-vdW": 75.0, "RPBE": 0.0}, {"member": "Ni(acac)2", "note": "With shared crowding, 0 K. The precursor's own deposition leaves 0 K of rev-vdW-DF2's window if its carbon can also become graphite with no barrier. At 325 °C rev-vdW-DF2 favours solid C after Ni(acac)2, by 0.95 eV an atom. The model keeps such atoms on top, for another dose to remove, so a real film may be less pure, or that solid. With no Hubbard U, rev-vdW-DF2 forms NiO from its elements with a static energy of -1.50 eV, 40% less in size than r²SCAN+rVV10's -2.51, so it may miss an oxide. The precursor's carbon has no sink in the model's main runs, so any that stays shuts the face, and limits the growth by assumption. A lack of deposition by the precursor alone, or a window's upper end, is therefore no sign that it's stable. In the other limit, if its carbon can also become graphite with no barrier, which may be too easy, the precursor alone first goes on depositing at 225 °C in rev-vdW-DF2. Only bare C atoms and chains become graphite, so any other fragments can jam the face, and delay that by over 100 K. At 175 °C in r²SCAN+rVV10 the cycles don't settle, but swing, and their mean is given. Such swings need the model's uniform layer, and may not be real.", "rev-vdW-DF2": 175.0, "r²SCAN+rVV10": 175.0, "optB88-vdW": 175.0, "RPBE": 0.0}, {"member": "Ni(dmap)2", "note": "With shared crowding, 0 K. At 275 °C rev-vdW-DF2 favours solid C after Ni(dmap)2, by 1.14 eV an atom. The model keeps such atoms on top, for another dose to remove, so a real film may be less pure, or that solid. With no Hubbard U, rev-vdW-DF2 forms NiO from its elements with a static energy of -1.50 eV, 40% less in size than r²SCAN+rVV10's -2.51, so it may miss an oxide. The precursor's carbon has no sink in the model's main runs, so any that stays shuts the face, and limits the growth by assumption. A lack of deposition by the precursor alone, or a window's upper end, is therefore no sign that it's stable. In the other limit, if its carbon can also become graphite with no barrier, which may be too easy, the precursor alone first goes on depositing at 150 °C in rev-vdW-DF2. Only bare C atoms and chains become graphite, so any other fragments can jam the face, and delay that by over 100 K. At 200 to 225 °C in r²SCAN+rVV10 the cycles don't settle, but swing, and their mean is given. Such swings need the model's uniform layer, and may not be real.", "rev-vdW-DF2": 75.0, "r²SCAN+rVV10": 150.0, "optB88-vdW": 25.0, "RPBE": 0.0}, {"member": "Ni(iPr-dad)2", "note": "With shared crowding, 0 K. The precursor's own deposition leaves 0 K of rev-vdW-DF2's window if its carbon can also become graphite with no barrier. At 350 °C rev-vdW-DF2 favours solid C after Ni(iPr-dad)2, by 0.89 eV an atom. The model keeps such atoms on top, for another dose to remove, so a real film may be less pure, or that solid. With no Hubbard U, rev-vdW-DF2 forms NiO from its elements with a static energy of -1.50 eV, 40% less in size than r²SCAN+rVV10's -2.51, so it may miss an oxide. The precursor's carbon has no sink in the model's main runs, so any that stays shuts the face, and limits the growth by assumption. A lack of deposition by the precursor alone, or a window's upper end, is therefore no sign that it's stable. In the other limit, if its carbon can also become graphite with no barrier, which may be too easy, the precursor alone first goes on depositing at 200 °C in rev-vdW-DF2. Only bare C atoms and chains become graphite, so any other fragments can jam the face, and delay that by over 100 K. At 225 °C in rev-vdW-DF2; 250 to 275 °C in optB88-vdW the cycles don't settle, but swing, and their mean is given. Such swings need the model's uniform layer, and may not be real.", "rev-vdW-DF2": 125.0, "r²SCAN+rVV10": 125.0, "optB88-vdW": 150.0, "RPBE": 0.0}, {"member": "Ni(tmeda)Cl2", "note": "With no Hubbard U, rev-vdW-DF2 forms NiO from its elements with a static energy of -1.50 eV, 40% less in size than r²SCAN+rVV10's -2.51, so it may miss an oxide. The precursor's carbon has no sink in the model's main runs, so any that stays shuts the face, and limits the growth by assumption. A lack of deposition by the precursor alone, or a window's upper end, is therefore no sign that it's stable. In the other limit, if its carbon can also become graphite with no barrier, which may be too easy, the precursor alone first goes on depositing at 500 °C in rev-vdW-DF2. Only bare C atoms and chains become graphite, so any other fragments can jam the face, and delay that by over 100 K. Each functional takes free Ni(tmeda)Cl2 at its own lowest spin, with 0 unpaired electrons in rev-vdW-DF2, but 2 in r²SCAN+rVV10 and 2 in RPBE. On the face they all began from rev-vdW-DF2's spin, so one that favours another may bind it too weakly, by up to several tenths of an eV.", "rev-vdW-DF2": 0.0, "r²SCAN+rVV10": 0.0, "optB88-vdW": 0.0, "RPBE": 0.0}, {"member": "NiCl2", "note": "For this halide the functionals may err downhill. rev-vdW-DF2's enthalpy of NiCl2(g) → Ni(s) + Cl2(g) at 25 °C is 0.29 eV, 63% under CCSD(T)'s 0.78 (which uses the metal's measured sublimation), and optB88-vdW's is near it. So their growth, above all by the precursor alone, may be false or begin too cold. With no Hubbard U, rev-vdW-DF2 forms NiO from its elements with a static energy of -1.50 eV, 40% less in size than r²SCAN+rVV10's -2.51, so it may miss an oxide. In rev-vdW-DF2 NiCl2's dose is over 10,000 times its vapour pressure at 50 to 275 °C, so it would probably just condense there. The model doesn't let it, so any growth there may be false.", "rev-vdW-DF2": 0.0, "r²SCAN+rVV10": 0.0, "optB88-vdW": 0.0, "RPBE": 0.0}, {"member": "NiCp(NO)", "note": "With shared crowding, 0 K. The precursor's own deposition leaves 0 K of rev-vdW-DF2's window if its carbon can also become graphite with no barrier. At 350 °C rev-vdW-DF2 favours solid C after NiCp(NO), by 1.15 eV an atom. The model keeps such atoms on top, for another dose to remove, so a real film may be less pure, or that solid. With no Hubbard U, rev-vdW-DF2 forms NiO from its elements with a static energy of -1.50 eV, 40% less in size than r²SCAN+rVV10's -2.51, so it may miss an oxide. The precursor's carbon has no sink in the model's main runs, so any that stays shuts the face, and limits the growth by assumption. A lack of deposition by the precursor alone, or a window's upper end, is therefore no sign that it's stable. In the other limit, if its carbon can also become graphite with no barrier, which may be too easy, the precursor alone first goes on depositing at 300 °C in rev-vdW-DF2. Only bare C atoms and chains become graphite, so any other fragments can jam the face, and delay that by over 100 K.", "rev-vdW-DF2": 125.0, "r²SCAN+rVV10": 50.0, "optB88-vdW": 125.0, "RPBE": 0.0}, {"member": "NiCp2", "note": "With shared crowding, 0 K. The precursor's own deposition leaves 0 K of rev-vdW-DF2's window if its carbon can also become graphite with no barrier. At 350 °C rev-vdW-DF2 favours solid C after NiCp2, by 1.05 eV an atom. The model keeps such atoms on top, for another dose to remove, so a real film may be less pure, or that solid. With no Hubbard U, rev-vdW-DF2 forms NiO from its elements with a static energy of -1.50 eV, 40% less in size than r²SCAN+rVV10's -2.51, so it may miss an oxide. The precursor's carbon has no sink in the model's main runs, so any that stays shuts the face, and limits the growth by assumption. A lack of deposition by the precursor alone, or a window's upper end, is therefore no sign that it's stable. In the other limit, if its carbon can also become graphite with no barrier, which may be too easy, the precursor alone first goes on depositing at 275 °C in rev-vdW-DF2. Only bare C atoms and chains become graphite, so any other fragments can jam the face, and delay that by over 100 K.", "rev-vdW-DF2": 125.0, "r²SCAN+rVV10": 75.0, "optB88-vdW": 125.0, "RPBE": 0.0}], "agreement": {"margin": 25.0, "all methods but RPBE": {"on_each_member's_sign": {"agree": 7, "disagree": 0, "too_close_to_tell": 5}, "on_each_pair's_order": {"agree": 30, "disagree": 5, "too_close_to_tell": 31}}, "all methods": {"on_each_member's_sign": {"agree": 0, "disagree": 0, "too_close_to_tell": 12}, "on_each_pair's_order": {"agree": 0, "disagree": 5, "too_close_to_tell": 61}}, "r²SCAN+rVV10 against rev-vdW-DF2": {"on_each_member's_sign": {"agree": 8, "disagree": 0, "too_close_to_tell": 4}, "on_each_pair's_order": {"agree": 35, "disagree": 3, "too_close_to_tell": 28}, "mean_difference": -6.25, "mean_absolute_difference_as_percent_of_the_mean_size": 41.7, "mean_absolute_difference_in_changes_between_members_as_percent_of_their_mean_size": 70.7}, "optB88-vdW against rev-vdW-DF2": {"on_each_member's_sign": {"agree": 7, "disagree": 0, "too_close_to_tell": 5}, "on_each_pair's_order": {"agree": 46, "disagree": 0, "too_close_to_tell": 20}, "mean_difference": -2.08, "mean_absolute_difference_as_percent_of_the_mean_size": 8.3, "mean_absolute_difference_in_changes_between_members_as_percent_of_their_mean_size": 17.6}, "RPBE against rev-vdW-DF2": {"on_each_member's_sign": {"agree": 0, "disagree": 0, "too_close_to_tell": 12}, "on_each_pair's_order": {"agree": 0, "disagree": 0, "too_close_to_tell": 66}, "mean_difference": -75.0, "mean_absolute_difference_as_percent_of_the_mean_size": 100.0, "mean_absolute_difference_in_changes_between_members_as_percent_of_their_mean_size": 100.0}}}]}